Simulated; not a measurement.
{"material": "amorphous Al₆₈La₁₅Si₉Y₈ oxide", "family": "silicate, aluminate and oxynitride glasses", "design": {"Al": 68, "Mg": 0, "Sr": 0, "La": 15, "Y": 8, "Sc": 0, "Ta": 0, "Ti": 0, "nitrogen": 0}, "nominal_atomic_percent": {"Al": 26.72, "La": 5.89, "Si": 3.54, "Y": 3.14, "O": 60.71}, "method": "One small cell of this glass, which a learned potential quenched from the melt. r²SCAN in the DFT code relaxed the atoms without spin, in a cell whose volume the potential had set, and HSE06 was run on the result. A gap lies between a cell's highest filled and lowest empty levels at Γ, so tail and defect states count. The formation energy is from the elements' crystals and O₂ and N₂ molecules, with no correction. The quench is many orders of magnitude faster than any real melt's, and the glass has no hydrogen or pores, so a deposited film may be denser or lighter. This composition may crystallise or unmix when it is really melted.", "check_against_measurements": "None of these values has been checked against measurements.", "atoms_in_the_cell": {"Al": 21, "La": 4, "O": 48, "Si": 3, "Y": 3}, "shows_crystalline_order": false, "formation_energy_ev_per_atom": -3.261, "r2scan_gap_ev": 4.412, "hse06_gap_ev": 5.509, "relaxation": {"converged": true, "steps": 8, "energy_change_ev": -0.082, "largest_force_left_ev_per_angstrom": 0.045}, "structure_from_the_learned_potential": {"cubic_cell_side_angstrom": 10.062, "positions_angstrom": {"Al": [[6.335, 4.308, 9.276], [3.187, 8.234, 1.871], [9.993, 8.54, 4.288], [1.685, 4.285, 5.981], [2.189, 9.089, 6.462], [0.381, 1.53, 5.724], [1.799, 6.536, 4.189], [4.622, 5.098, 4.852], [8.717, 4.293, 0.458], [5.099, 1.634, 9.564], [8.696, 5.951, 2.983], [0.608, 10.038, 1.292], [2.751, 5.472, 1.314], [5.707, 5.921, 1.792], [7.743, 0.427, 4.87], [9.912, 6.135, 7.941], [2.957, 0.767, 4.103], [9.183, 3.269, 7.83], [5.944, 9.475, 7.592], [8.32, 1.618, 9.918], [6.754, 6.598, 7.077]], "La": [[3.508, 5.044, 8.378], [5.899, 2.558, 2.683], [7.223, 8.986, 1.23], [5.12, 8.448, 4.458]], "O": [[5.938, 5.689, 8.315], [8.721, 9.103, 5.37], [2.416, 3.192, 9.297], [9.649, 4.721, 8.967], [8.919, 1.728, 4.836], [0.258, 7.692, 8.84], [4.299, 1.857, 4.049], [1.497, 8.117, 5.129], [4.385, 5.243, 0.68], [3.484, 10.037, 5.684], [3.276, 9.462, 3.069], [4.776, 0.555, 8.233], [1.956, 8.872, 0.591], [4.046, 1.966, 0.901], [7.247, 6.858, 2.467], [2.194, 3.864, 1.747], [6.784, 0.096, 3.387], [9.199, 0.003, 0.29], [2.254, 6.426, 9.908], [6.914, 4.818, 0.835], [1.387, 4.781, 4.35], [4.904, 7.703, 1.751], [9.033, 1.503, 8.233], [3.567, 4.057, 6.015], [1.346, 5.622, 7.097], [3.638, 6.558, 4.81], [9.912, 6.866, 3.816], [7.112, 9.079, 8.822], [2.632, 8.331, 8.008], [0.039, 9.46, 2.812], [0.846, 0.133, 6.711], [9.594, 5.112, 1.742], [8.927, 2.645, 1.226], [2.382, 6.754, 2.469], [7.768, 3.294, 9.156], [6.492, 0.414, 6.175], [6.263, 3.14, 5.121], [0.627, 3.026, 6.658], [1.442, 1.521, 1.313], [1.494, 1.688, 4.346], [8.241, 4.161, 6.637], [6.331, 5.616, 5.561], [5.169, 3.145, 8.623], [6.591, 1.228, 0.429], [8.242, 4.496, 3.945], [5.7, 7.975, 6.698], [8.462, 6.91, 7.289], [5.184, 4.864, 3.188]], "Si": [[1.802, 7.874, 9.31], [2.523, 2.596, 0.713], [7.383, 4.29, 5.308]], "Y": [[9.064, 9.309, 7.786], [0.289, 3.187, 2.951], [4.778, 1.95, 6.282]]}}, "structure_relaxed_by_dft": {"cubic_cell_side_angstrom": 10.062, "positions_angstrom": {"Al": [[6.371, 4.298, 9.266], [3.179, 8.224, 1.884], [9.963, 8.549, 4.282], [1.678, 4.3, 5.983], [2.189, 9.084, 6.468], [0.406, 1.537, 5.744], [1.763, 6.554, 4.201], [4.574, 5.131, 4.848], [8.724, 4.284, 0.468], [5.11, 1.635, 9.559], [8.674, 5.952, 2.992], [0.606, 10.028, 1.28], [2.711, 5.467, 1.326], [5.687, 5.918, 1.804], [7.752, 0.475, 4.864], [9.915, 6.131, 7.927], [2.956, 0.761, 4.104], [9.19, 3.276, 7.825], [5.944, 9.452, 7.59], [8.333, 1.627, 9.897], [6.763, 6.572, 7.071]], "La": [[3.538, 5.063, 8.378], [5.901, 2.555, 2.676], [7.281, 9.003, 1.25], [5.15, 8.49, 4.436]], "O": [[5.965, 5.697, 8.341], [8.717, 9.146, 5.373], [2.432, 3.205, 9.298], [9.665, 4.731, 8.97], [8.967, 1.743, 4.816], [0.251, 7.7, 8.832], [4.314, 1.832, 4.074], [1.471, 8.148, 5.117], [4.35, 5.267, 0.701], [3.488, 10.021, 5.684], [3.271, 9.467, 3.063], [4.793, 0.552, 8.228], [1.955, 8.857, 0.585], [4.054, 1.967, 0.899], [7.226, 6.868, 2.481], [2.179, 3.842, 1.759], [6.815, 0.142, 3.363], [9.216, 0.019, 0.259], [2.231, 6.409, 9.9], [6.897, 4.798, 0.846], [1.382, 4.787, 4.349], [4.898, 7.716, 1.795], [9.006, 1.501, 8.187], [3.567, 4.071, 6.02], [1.353, 5.649, 7.077], [3.611, 6.597, 4.814], [9.879, 6.868, 3.842], [7.12, 9.062, 8.813], [2.635, 8.304, 8.012], [10.046, 9.429, 2.772], [0.857, 0.135, 6.724], [9.581, 5.114, 1.757], [8.945, 2.638, 1.229], [2.35, 6.758, 2.475], [7.806, 3.301, 9.168], [6.47, 0.393, 6.151], [6.33, 3.041, 5.106], [0.637, 3.038, 6.668], [1.46, 1.498, 1.302], [1.513, 1.693, 4.36], [8.235, 4.159, 6.638], [6.294, 5.558, 5.579], [5.191, 3.146, 8.622], [6.603, 1.249, 0.421], [8.214, 4.493, 3.941], [5.719, 7.953, 6.693], [8.472, 6.911, 7.259], [5.17, 4.859, 3.208]], "Si": [[1.794, 7.853, 9.311], [2.526, 2.594, 0.71], [7.374, 4.257, 5.313]], "Y": [[9.06, 9.299, 7.773], [0.255, 3.191, 2.973], [4.801, 1.95, 6.295]]}}, "run_times": ["a learned potential's quench at 7 K/ps in LAMMPS, 4 melts to a run, 4 runs (397 to 402 atoms): 4,722 to 5,961 s each on 4 vCPUs (AMD EPYC).", "a learned potential's quench of 6 small cells in LAMMPS (79 atoms): 368 s on 4 vCPUs (AMD EPYC).", "r²SCAN relaxation, 6 runs (79 to 81 atoms): 29 to 108 s each on 16 vCPUs (AMD EPYC, Intel Xeon).", "r²SCAN single point, 6 runs (79 to 81 atoms): 6 to 14 s each on 16 vCPUs (AMD EPYC, Intel Xeon).", "HSE06 single point, 6 runs (79 to 81 atoms): 22 to 42 s each on 16 vCPUs (AMD EPYC, Intel Xeon)."]}